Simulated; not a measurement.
{"material": "Fm-3m NaCl(100) on I-42m Cu₂CdSnS₄(001)", "family": "junctions of semiconductors and insulators", "design": {"substrate": "Cu2CdSnS4", "film": "NaCl", "fit": 1}, "method": "One abrupt interface between two stoichiometric slabs in vacuum, at 0 K, with the film strained to the substrate. Indices are on the axes of each space group's standard setting. Each crystal was relaxed beforehand in r²SCAN+rVV10 in VASP. The learned potential PET-MAD ranked its faces and endings, and with D3 chose the arrangement, and but for magnetic metals and some other magnets set the film's thinning and inner displacements and each slab's far face, which DFT holds as they are. r²SCAN+rVV10 in our DFT code (PAW, 480 eV, dipole correction) relaxed up to 6 Å on each side of the interface, and the same atoms of each slab alone, for up to three pairs of endings. The values are those of the pair with the highest work of separation less the cost of its two cuts, which is the potential's less what the bare slabs gain in DFT. Band edges are those of the unstrained bulk crystals in HSE06, plus any spin–orbit shift from r²SCAN in VASP, lined up by the atoms' potentials in each slab's middle, and followed to the interface along any field there.", "check_against_measurements": {"summary": "The valence offsets were compared with published measurements on 103 pairs, whatever face was measured, and the conduction offsets on 40, many of them derived from measured gaps. They were 0.91 and 0.93 eV off (root mean square). Half of the valence offsets were within 0.38 eV, but 19 missed by over 1 eV, and the worst by 3.9 eV. Sorted afterwards, those with a face that is said to be made neutral by a partly filled plane, or with a warning of a field, did no better than predicting no change, and those with a gap of over 6 eV were about 1.2 eV off. The work and the dipole are unchecked. About a fifth of the library was added after this comparison: most of its magnets, ordered alloys and semimetals, every crystal of over 24 atoms, and those with Pr, Nd or a noble gas.", "properties": {"valence offset": {"bar": "missed, with a mean error in a change of 0.92 eV, against a bar of 0.35 and 1.76 for predicting no change", "least_change_taken_as_resolved": "0.95 eV"}, "conduction offset": {"bar": "missed, with a mean error in a change of 0.70 eV, against a bar of 0.35 and 1.42 for predicting no change", "least_change_taken_as_resolved": "0.95 eV"}}}, "warnings": ["Nothing tests how far the two crystals would react in time, or whether this interface could be grown. Other faces, endings or oxygen contents can give very different values."], "caution": "Some of these results are doubtful; see the notes after them.", "substrate": {"formula": "Cu2CdSnS4", "space_group": "I-42m", "lattice_lengths_A": [5.559, 5.559, 10.857], "face": "(001)", "cells_in_the_ending": 1, "outer_planes_before_relaxing": "Cu, S₂ at 1.2 Å, CdSn at 2.7 Å (the cut goes through a plane of Cu₂, and leaves it partly filled, with Cu)", "on_the_relaxed_bare_face": "each element's outermost atom lies at a depth of 0.0 Å for Cu, 0.1 Å for S, 1.6 Å for Cd and 1.6 Å for Sn", "hse06_gap_eV": 1.07, "r2scan_rvv10_gap_without_spin_orbit_coupling_eV": 0.29, "spin_orbit_coupling_included": true, "bare_ionisation_energy_eV": 5.59, "bare_electron_affinity_eV": 4.52}, "film": {"formula": "NaCl", "space_group": "Fm-3m", "lattice_lengths_A": [5.551, 5.551, 5.551], "face": "(100)", "cells_in_the_ending": 1, "outer_planes_before_relaxing": "NaCl, NaCl at 2.8 Å", "on_the_relaxed_bare_face": "each element's outermost atom lies at a depth of 0.0 Å for Cl and 0.1 Å for Na", "note": "The lattice lengths are the unstrained crystal's, and the bare levels the strained film's.", "hse06_gap_eV": 6.69, "r2scan_rvv10_gap_without_spin_orbit_coupling_eV": 6.02, "spin_orbit_coupling_included": false, "bare_ionisation_energy_eV": 7.55, "bare_electron_affinity_eV": 0.86}, "fit": "2 cells of NaCl(100) on 1 of Cu₂CdSnS₄(001), with [010] along [100], in 30.9 Å² and 68 atoms; the film is strained by +0.1% and +0.1% in the plane and +0.2% along its normal", "values": {"valence_offset_eV": -2.62, "conduction_offset_eV": 2.99, "work_of_separation_J_per_m2": 0.36, "shortest_distance_across_A": 2.79, "interface_dipole_eV": -0.67, "alignment": "straddling (type I), with the lower conduction edge in Cu₂CdSnS₄ and the higher valence edge in Cu₂CdSnS₄"}, "standard_errors": {}, "definitions": {"valence_offset_eV": "The film's valence edge less the substrate's.", "conduction_offset_eV": "The film's conduction edge less the substrate's.", "work_of_separation_J_per_m2": "The energy to part the interface into two relaxed slabs, with the film still strained.", "shortest_distance_across_A": "The shortest distance between an atom of the substrate and one of the film.", "interface_dipole_eV": "How far joining raises the film's levels against the substrate's, from where a common vacuum level puts them."}, "search": ["the learned potential PET-MAD, with D3's dispersion, relaxed 32 placings, and has a work of separation of 0.42 J/m² for this one", "Cu₂CdSnS₄ ends, before relaxing and in one cell of its face, in Cu, S₂ at 1.2 Å, CdSn at 2.7 Å (the cut goes through a plane of Cu₂, and leaves it partly filled, with Cu)", "NaCl ends, before relaxing and in one cell of its face, in NaCl, NaCl at 2.8 Å"], "other_endings": [], "bonding": "shortest distance across 2.79 Å (Cl–Cu, the film's atom first); contacts within 1.17 times their covalent radii and 0.7 Å of both atoms' shortest: Na–S 6.5 per nm² at 2.89–2.90 Å, Na–Cu 6.5 per nm² at 3.26–3.27 Å", "structure": {"cell_A": [[5.559, 0.0, 0.0], [0.0, 5.559, 0.0], [0.0, 0.0, 57.6]], "symbols": "Cu S S Cd Sn S S Cu Cu S S Cd Sn S S Cu Cu S S Cd Sn S S Cu Cu S S Cd Sn S S Cu Cu S S Cd Sn S S Cu Na Cl Na Cl Na Cl Na Cl Na Cl Na Cl Na Cl Na Cl Na Cl Na Cl Na Cl Na Cl Na Cl Na Cl", "substrate_atoms": 40, "positions_from_the_learned_potential_A": [[0.0, 2.79, 6.64], [4.01, 1.35, 6.71], [1.57, 4.21, 6.71], [0.0, 5.56, 8.22], [2.78, 2.78, 8.25], [1.44, 1.43, 9.78], [4.13, 4.12, 9.78], [2.78, 5.55, 10.95], [0.0, 2.77, 10.95], [1.34, 4.22, 12.15], [4.22, 1.34, 12.15], [2.78, 2.78, 13.67], [5.56, 5.56, 13.67], [4.22, 4.22, 15.19], [1.34, 1.34, 15.19], [5.56, 2.78, 16.38], [2.78, 5.56, 16.38], [4.12, 1.44, 17.58], [1.44, 4.12, 17.58], [5.56, 5.56, 19.1], [2.78, 2.78, 19.1], [1.44, 1.44, 20.62], [4.12, 4.12, 20.62], [2.78, 5.56, 21.81], [5.56, 2.78, 21.81], [1.34, 4.22, 23.0], [4.22, 1.34, 23.0], [2.78, 2.78, 24.52], [5.56, 5.56, 24.52], [4.22, 4.22, 26.04], [1.34, 1.34, 26.04], [5.56, 2.78, 27.24], [2.78, 0.0, 27.25], [4.12, 1.45, 28.42], [1.43, 4.12, 28.41], [5.55, 5.56, 29.93], [2.76, 2.78, 29.96], [1.56, 1.3, 31.44], [4.06, 4.18, 31.43], [5.44, 2.59, 31.92], [1.64, 1.56, 50.86], [1.63, 4.34, 50.96], [1.64, 4.35, 48.15], [4.41, 4.34, 48.12], [1.63, 1.56, 45.35], [1.63, 4.34, 45.35], [1.63, 4.34, 42.57], [4.41, 4.34, 42.57], [1.63, 1.56, 39.79], [1.63, 4.34, 39.79], [1.6, 4.33, 37.01], [1.65, 1.55, 37.01], [1.72, 1.52, 34.29], [1.54, 4.3, 34.24], [4.41, 4.34, 50.86], [4.41, 1.56, 50.96], [4.42, 1.57, 48.15], [1.63, 1.56, 48.12], [4.41, 4.34, 45.35], [4.41, 1.56, 45.35], [4.41, 1.56, 42.57], [1.63, 1.56, 42.57], [4.41, 4.34, 39.79], [4.41, 1.56, 39.79], [4.44, 1.58, 37.02], [4.38, 4.36, 37.01], [4.31, 4.4, 34.29], [4.48, 1.6, 34.11]], "relaxed_positions_A": [[0.0, 2.79, 6.64], [4.01, 1.35, 6.71], [1.57, 4.21, 6.71], [0.0, 5.56, 8.22], [2.78, 2.78, 8.25], [1.44, 1.43, 9.78], [4.13, 4.12, 9.78], [2.78, 5.55, 10.95], [0.0, 2.77, 10.95], [1.34, 4.22, 12.15], [4.22, 1.34, 12.15], [2.78, 2.78, 13.67], [5.56, 5.56, 13.67], [4.22, 4.22, 15.19], [1.34, 1.34, 15.19], [5.56, 2.78, 16.38], [2.78, 5.56, 16.38], [4.12, 1.44, 17.58], [1.44, 4.12, 17.58], [5.56, 5.56, 19.1], [2.78, 2.78, 19.1], [1.44, 1.44, 20.62], [4.12, 4.12, 20.62], [2.78, 5.56, 21.81], [5.56, 2.78, 21.81], [1.34, 4.22, 23.0], [4.22, 1.34, 23.0], [2.78, 2.78, 24.52], [5.56, 5.56, 24.52], [4.22, 4.22, 26.04], [1.34, 1.34, 26.04], [5.56, 2.78, 27.23], [2.78, 0.0, 27.23], [4.12, 1.45, 28.41], [1.44, 4.12, 28.41], [5.56, 5.56, 29.92], [2.78, 2.78, 29.95], [1.57, 1.3, 31.45], [4.05, 4.21, 31.44], [5.51, 2.66, 31.82], [1.62, 1.57, 50.91], [1.62, 4.34, 51.01], [1.63, 4.35, 48.2], [4.4, 4.34, 48.17], [1.62, 1.56, 45.4], [1.62, 4.34, 45.4], [1.62, 4.34, 42.62], [4.4, 4.34, 42.62], [1.62, 1.56, 39.84], [1.62, 4.34, 39.84], [1.59, 4.33, 37.05], [1.64, 1.55, 37.06], [1.69, 1.52, 34.33], [1.53, 4.3, 34.28], [4.4, 4.34, 50.91], [4.4, 1.56, 51.01], [4.41, 1.57, 48.2], [1.62, 1.56, 48.17], [4.4, 4.34, 45.4], [4.4, 1.56, 45.4], [4.4, 1.56, 42.62], [1.62, 1.56, 42.62], [4.4, 4.34, 39.84], [4.4, 1.56, 39.84], [4.42, 1.58, 37.04], [4.38, 4.35, 37.06], [4.31, 4.38, 34.33], [4.46, 1.59, 34.18]], "largest_force_eV_per_A": 0.02}, "notes_on_the_results": {"known_limit": "Our DFT code often warns that a k-mesh, which is shifted off Γ, lacks the crystal's symmetry. For 107 bulk crystals with that warning, the HSE06 gaps were within 0.1 eV of VASP's. Its effect on the slabs is untested. ", "warnings": ["Cu₂CdSnS₄'s bare levels, and so the dipole, are those of its partly filled plane, and may be far from a real surface's. So may the line-up, where the crystals hardly bond."]}, "run_times": ["structure search with the learned potential PET-MAD and D3 (68 atoms): 125 s on 16 vCPUs (AMD EPYC).", "r²SCAN+rVV10 potentials and edges of a bulk crystal in our DFT code, 2 runs (2 to 8 atoms): 4 to 5 s each on 16 vCPUs (AMD EPYC).", "HSE06 band edges of a bulk crystal in our DFT code, 2 runs (2 to 8 atoms): 5 to 10 s each on 16 vCPUs (AMD EPYC, Intel Xeon).", "r²SCAN+rVV10 relaxation of a slab in our DFT code, 3 runs (28 to 68 atoms): 17 to 310 s each on 16 vCPUs (AMD EPYC, Intel Xeon).", "r²SCAN+rVV10 single point of a slab in our DFT code, 3 runs (28 to 68 atoms): 10 to 105 s each on 16 vCPUs (AMD EPYC)."]}